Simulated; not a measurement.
{"series": "Thermal ALD from [RhCl(CO)2]2 and O3 and then H2", "what_changes": "the film or its face", "about": "These values are gathered from the members' own records, and the series may have further members that aren't given here. A pair of members is compared in the methods that have both. The methods disagree on it if two put it in opposite orders, each by more than any stated margin, and it's otherwise too close to tell if one is within that margin. Signs are counted likewise. A percentage is null where the mean size is within the margin. Agreement between methods doesn't show that they're right.", "quantities": [{"quantity": "the lowest temperature at which the film grows, limited or not, in K", "methods_and_checks": ["Our own mean-field simulations of thermal ALD on one face of the film, every 25 °C from 50 to 650 °C, with rate constants from plane-wave DFT: rev-vdW-DF2's structures and vibrations, and each functional's single points. Doses are 10 Pa of the precursor for 2 s and 100 Pa of each co-reactant for 10 s. optB88-vdW is close kin to rev-vdW-DF2, and RPBE has no dispersion, which can give a molecule a false barrier to landing. The model has only the film's own surface and buries free carbon only where a quantity says so, so it can miss the decomposition that ends a real window. It assumes that by-products never return, so that an uphill cycle can run, that a dose of Si or B limits itself, and that just one layer of a compound film can react in a cycle, and mixes freely. It also assumes that H and a co-reactant's own species don't crowd the precursor's, though in DFT's layers they do. Many windows rest on that, so a note gives rev-vdW-DF2's value with shared crowding where it differs. Each cycle has its own list of steps, whose choice can change a carbon-bearing precursor's growth hundreds of times, and decide whether there is any. A full layer can jam, since a step's products need their whole size in it, which can give a false lack of growth. Growth counts as the film's where it's near its composition, the precursor doesn't go on depositing with its residues, and no one foreign solid stays favoured, with over one atom a nm² of its foreign elements on the face, through all the doses (in unlimited growth, the precursor's) of the last cycle, or of most of the last ones where they swing. One usually is after some dose, so a real film may be impure. Growth doesn't count as self-limited where a longer dose of the precursor, or of a co-reactant with Al or Zn, was found to raise the deposit steeply, to several layers. All four functionals put every checked deposition from a halide, a carbonyl or RuO4 too far uphill, by about half of its enthalpy's mean size, so a lack of growth, or etching, may be false even where they agree. This model missed our pass mark against published processes (70% of each outcome right, and temperatures within 50 K, better than guessing their median and 75% in order). So did an earlier version, whose cases guided its changes. It ran at its own doses, on flat faces, and is fitted to no case, but wasn't built blind to any. Growth counted, self-limited or not, at any temperature that the paper tried, unless one foreign solid stayed favoured. The figures are rev-vdW-DF2's. Its new cases are too few for a pass. Of 6 processes that grew the metal, it grew it in 3, but all of those are just old cases with one more dose. In 6 that grew an oxide or a nitride, it grew no metal, but nothing else either. For 7 precursors, its temperatures of decomposition were a mean 219 K from the published ones (42% of the absolute temperature; +162 K with its sign), or 120 K (23%; +40 K) if their carbon can become graphite, against 85 K for guessing their median. Many of the published ones are only upper bounds, and one is disputed. On the old cases, which are no test of the changes, it grew the metal in 19 of the 24 that did (RPBE in 4, and rev-vdW-DF2 in 2 if every adsorbate crowds every other), and wrongly in 3 of the 11 that didn't. It was off by 78 K (16%; +58 K) in 18 lowest reported temperatures of growth, against 47 K for guessing, and by 267 K (50%; +255 K) in 8 of decomposition, or 126 K (24%; +37 K) with graphite, against 86 K. Temperatures outside 50 to 650 °C count as those ends, and without graphite 9 of the 15 precursors didn't decompose below 650 °C. Most of the processes that grew the metal burn the ligands of Ru, Rh or Ir, and none confirms the model's growth from a chloride, or of a silicide or an aluminide. The model also missed our pass mark on published processes for Co, Cu, Ni, Pt, W and four nitrides, with no silicide or aluminide among them. They were listed beforehand, but the model was then changed after runs on closely related cycles, and a few weren't calculated. In rev-vdW-DF2 it grew the metal in 13 of 15 that did (7 if every adsorbate crowds every other, and 4 in RPBE), though two of those were only a Cu precursor's own decomposition. The count stayed at 13 until more of nitrogen's steps were added, which made it 14, but that came after these results had been seen, so the gain is no test. It grew the metal in just 2 of 12 more that had been set aside as poorer tests. It grew a conducting nitride in 2 of 10 that did, and only from 450 °C. Of 28 that gave an oxide, another nitride or nothing, it wrongly grew the conductor in 11 (4 with that crowding), and nothing in 14. With O₂ or O₃ as the only co-reactant, all 12 processes of Co, Cu, Ni and W really gave oxides, but it gave the metal in 7. It was off by a mean 122 K (23% of the absolute temperature; +89 K with its sign) in 11 lowest reported temperatures of growth, most of all on the nitrides, against 79 K for guessing their median. In 11 temperatures of decomposition, many only bounds and none on Cu or Ni, it was off by 264 K (51%; +264 K), or 135 K (26%; +84 K) with graphite, against 66 K. Those figures count as 650 °C the 2 that didn't grow below that, and the 7 that didn't decompose (1 with graphite)."], "members": [{"member": "Rh(100)", "note": "Perhaps lower in rev-vdW-DF2, r²SCAN+rVV10, optB88-vdW and RPBE. The model keeps such atoms on top, for another dose to remove, so a real film may be less pure, or that solid. The precursor's carbon has no sink in the model's main runs, so any that stays shuts the face, and limits the growth by assumption. A lack of deposition by the precursor alone, or a window's upper end, is therefore no sign that it's stable. Only bare C atoms and chains become graphite, so any other fragments can jam the face, and delay that by over 100 K. RhCl3 (which is assumed to be as volatile as RhI3) or RhO2 leaves as fast as its vapour pressure in the model allows at 475 to 575 °C in rev-vdW-DF2; 550 to 650 °C in r²SCAN+rVV10; 525 to 650 °C in optB88-vdW; 350 to 450 °C in RPBE. That rate is an upper bound, and the pressure can be several powers of ten off, so any etching, onset or end of growth there is unsure. Near or below the simulated amounts of O*, DFT's layers rebuild the face or react, so their saturation is unsure, and a real face may go on reacting.", "rev-vdW-DF2": 323.0, "r²SCAN+rVV10": 323.0, "optB88-vdW": 323.0, "RPBE": 323.0}, {"member": "Rh(111)", "note": "Perhaps lower in rev-vdW-DF2. With shared crowding, 473 K. The model keeps such atoms on top, for another dose to remove, so a real film may be less pure, or that solid. The precursor's carbon has no sink in the model's main runs, so any that stays shuts the face, and limits the growth by assumption. A lack of deposition by the precursor alone, or a window's upper end, is therefore no sign that it's stable. Only bare C atoms and chains become graphite, so any other fragments can jam the face, and delay that by over 100 K. RhCl3 (which is assumed to be as volatile as RhI3) leaves as fast as its vapour pressure in the model allows at 475 to 650 °C in rev-vdW-DF2; 550 to 650 °C in r²SCAN+rVV10; 525 to 650 °C in optB88-vdW. That rate is an upper bound, and the pressure can be several powers of ten off, so any etching, onset or end of growth there is unsure. At 75 to 100 °C in rev-vdW-DF2 the cycles don't settle, but swing, and their mean is given. Such swings need the model's uniform layer, and may not be real. At 75 °C in optB88-vdW the face grows under a layer of RhCl3*, whose volatility is assumed and whose size is rough, so that growth may be false.", "rev-vdW-DF2": 323.0, "r²SCAN+rVV10": 373.0, "optB88-vdW": 348.0, "RPBE": 348.0}, {"member": "Rh(211)", "note": "Perhaps lower in rev-vdW-DF2, r²SCAN+rVV10, optB88-vdW and RPBE. With shared crowding, 423 K. The model keeps such atoms on top, for another dose to remove, so a real film may be less pure, or that solid. In the model all sites are alike, and each fragment and top has the best place that was found, so on this face every site can act as the step's edge, and the terraces have no paths of their own. The precursor's carbon has no sink in the model's main runs, so any that stays shuts the face, and limits the growth by assumption. A lack of deposition by the precursor alone, or a window's upper end, is therefore no sign that it's stable. Only bare C atoms and chains become graphite, so any other fragments can jam the face, and delay that by over 100 K. RhCl3 (which is assumed to be as volatile as RhI3) or RhO2 leaves as fast as its vapour pressure in the model allows at 475 to 575 °C in rev-vdW-DF2; 550 to 650 °C in r²SCAN+rVV10; 525 to 650 °C in optB88-vdW; 75 to 100 and 375 to 650 °C in RPBE. That rate is an upper bound, and the pressure can be several powers of ten off, so any etching, onset or end of growth there is unsure.", "rev-vdW-DF2": 323.0, "r²SCAN+rVV10": 323.0, "optB88-vdW": 323.0, "RPBE": 323.0}], "agreement": {"margin": 25.0, "all methods but RPBE": {"on_each_member's_sign": {"agree": 3, "disagree": 0}, "on_each_pair's_order": {"agree": 0, "disagree": 0, "too_close_to_tell": 3}}, "all methods": {"on_each_member's_sign": {"agree": 3, "disagree": 0}, "on_each_pair's_order": {"agree": 0, "disagree": 0, "too_close_to_tell": 3}}, "r²SCAN+rVV10 against rev-vdW-DF2": {"on_each_member's_sign": {"agree": 3, "disagree": 0}, "on_each_pair's_order": {"agree": 0, "disagree": 0, "too_close_to_tell": 3}, "mean_difference": 16.7, "mean_absolute_difference_as_percent_of_the_mean_size": 5.2, "mean_absolute_difference_in_changes_between_members_as_percent_of_their_mean_size": null}, "optB88-vdW against rev-vdW-DF2": {"on_each_member's_sign": {"agree": 3, "disagree": 0}, "on_each_pair's_order": {"agree": 0, "disagree": 0, "too_close_to_tell": 3}, "mean_difference": 8.33, "mean_absolute_difference_as_percent_of_the_mean_size": 2.6, "mean_absolute_difference_in_changes_between_members_as_percent_of_their_mean_size": null}, "RPBE against rev-vdW-DF2": {"on_each_member's_sign": {"agree": 3, "disagree": 0}, "on_each_pair's_order": {"agree": 0, "disagree": 0, "too_close_to_tell": 3}, "mean_difference": 8.33, "mean_absolute_difference_as_percent_of_the_mean_size": 2.6, "mean_absolute_difference_in_changes_between_members_as_percent_of_their_mean_size": null}}}, {"quantity": "the lowest temperature at which the precursor by itself goes on depositing its metal, or a carbide, nitride, oxide or phosphide of it, in K", "methods_and_checks": ["Our own mean-field simulations of thermal ALD on one face of the film, every 25 °C from 50 to 650 °C, with rate constants from plane-wave DFT: rev-vdW-DF2's structures and vibrations, and each functional's single points. Doses are 10 Pa of the precursor for 2 s and 100 Pa of each co-reactant for 10 s. optB88-vdW is close kin to rev-vdW-DF2, and RPBE has no dispersion, which can give a molecule a false barrier to landing. The model has only the film's own surface and buries free carbon only where a quantity says so, so it can miss the decomposition that ends a real window. It assumes that by-products never return, so that an uphill cycle can run, that a dose of Si or B limits itself, and that just one layer of a compound film can react in a cycle, and mixes freely. It also assumes that H and a co-reactant's own species don't crowd the precursor's, though in DFT's layers they do. Many windows rest on that, so a note gives rev-vdW-DF2's value with shared crowding where it differs. Each cycle has its own list of steps, whose choice can change a carbon-bearing precursor's growth hundreds of times, and decide whether there is any. A full layer can jam, since a step's products need their whole size in it, which can give a false lack of growth. Growth counts as the film's where it's near its composition, the precursor doesn't go on depositing with its residues, and no one foreign solid stays favoured, with over one atom a nm² of its foreign elements on the face, through all the doses (in unlimited growth, the precursor's) of the last cycle, or of most of the last ones where they swing. One usually is after some dose, so a real film may be impure. Growth doesn't count as self-limited where a longer dose of the precursor, or of a co-reactant with Al or Zn, was found to raise the deposit steeply, to several layers. All four functionals put every checked deposition from a halide, a carbonyl or RuO4 too far uphill, by about half of its enthalpy's mean size, so a lack of growth, or etching, may be false even where they agree. This model missed our pass mark against published processes (70% of each outcome right, and temperatures within 50 K, better than guessing their median and 75% in order). So did an earlier version, whose cases guided its changes. It ran at its own doses, on flat faces, and is fitted to no case, but wasn't built blind to any. Growth counted, self-limited or not, at any temperature that the paper tried, unless one foreign solid stayed favoured. The figures are rev-vdW-DF2's. Its new cases are too few for a pass. Of 6 processes that grew the metal, it grew it in 3, but all of those are just old cases with one more dose. In 6 that grew an oxide or a nitride, it grew no metal, but nothing else either. For 7 precursors, its temperatures of decomposition were a mean 219 K from the published ones (42% of the absolute temperature; +162 K with its sign), or 120 K (23%; +40 K) if their carbon can become graphite, against 85 K for guessing their median. Many of the published ones are only upper bounds, and one is disputed. On the old cases, which are no test of the changes, it grew the metal in 19 of the 24 that did (RPBE in 4, and rev-vdW-DF2 in 2 if every adsorbate crowds every other), and wrongly in 3 of the 11 that didn't. It was off by 78 K (16%; +58 K) in 18 lowest reported temperatures of growth, against 47 K for guessing, and by 267 K (50%; +255 K) in 8 of decomposition, or 126 K (24%; +37 K) with graphite, against 86 K. Temperatures outside 50 to 650 °C count as those ends, and without graphite 9 of the 15 precursors didn't decompose below 650 °C. Most of the processes that grew the metal burn the ligands of Ru, Rh or Ir, and none confirms the model's growth from a chloride, or of a silicide or an aluminide. The model also missed our pass mark on published processes for Co, Cu, Ni, Pt, W and four nitrides, with no silicide or aluminide among them. They were listed beforehand, but the model was then changed after runs on closely related cycles, and a few weren't calculated. In rev-vdW-DF2 it grew the metal in 13 of 15 that did (7 if every adsorbate crowds every other, and 4 in RPBE), though two of those were only a Cu precursor's own decomposition. The count stayed at 13 until more of nitrogen's steps were added, which made it 14, but that came after these results had been seen, so the gain is no test. It grew the metal in just 2 of 12 more that had been set aside as poorer tests. It grew a conducting nitride in 2 of 10 that did, and only from 450 °C. Of 28 that gave an oxide, another nitride or nothing, it wrongly grew the conductor in 11 (4 with that crowding), and nothing in 14. With O₂ or O₃ as the only co-reactant, all 12 processes of Co, Cu, Ni and W really gave oxides, but it gave the metal in 7. It was off by a mean 122 K (23% of the absolute temperature; +89 K with its sign) in 11 lowest reported temperatures of growth, most of all on the nitrides, against 79 K for guessing their median. In 11 temperatures of decomposition, many only bounds and none on Cu or Ni, it was off by 264 K (51%; +264 K), or 135 K (26%; +84 K) with graphite, against 66 K. Those figures count as 650 °C the 2 that didn't grow below that, and the 7 that didn't decompose (1 with graphite)."], "members": [{"member": "Rh(100)", "note": "The precursor's carbon has no sink in the model's main runs, so any that stays shuts the face, and limits the growth by assumption. A lack of deposition by the precursor alone, or a window's upper end, is therefore no sign that it's stable. Only bare C atoms and chains become graphite, so any other fragments can jam the face, and delay that by over 100 K. RhCl3 (which is assumed to be as volatile as RhI3) leaves as fast as its vapour pressure in the model allows at 475 to 575 °C in rev-vdW-DF2; 550 to 650 °C in r²SCAN+rVV10; 525 to 650 °C in optB88-vdW. That rate is an upper bound, and the pressure can be several powers of ten off, so any etching, onset or end of growth there is unsure. Near or below the simulated amounts of O*, DFT's layers rebuild the face or react, so their saturation is unsure, and a real face may go on reacting.", "rev-vdW-DF2": 473.0, "r²SCAN+rVV10": 548.0, "optB88-vdW": 473.0, "RPBE": 448.0}, {"member": "Rh(111)", "note": "The precursor's carbon has no sink in the model's main runs, so any that stays shuts the face, and limits the growth by assumption. A lack of deposition by the precursor alone, or a window's upper end, is therefore no sign that it's stable. Only bare C atoms and chains become graphite, so any other fragments can jam the face, and delay that by over 100 K. RhCl3 (which is assumed to be as volatile as RhI3) leaves as fast as its vapour pressure in the model allows at 475 to 650 °C in rev-vdW-DF2; 550 to 650 °C in r²SCAN+rVV10; 525 to 650 °C in optB88-vdW. That rate is an upper bound, and the pressure can be several powers of ten off, so any etching, onset or end of growth there is unsure.", "rev-vdW-DF2": 523.0, "r²SCAN+rVV10": 573.0, "optB88-vdW": 523.0, "RPBE": 423.0}, {"member": "Rh(211)", "note": "In the model all sites are alike, and each fragment and top has the best place that was found, so on this face every site can act as the step's edge, and the terraces have no paths of their own. The precursor's carbon has no sink in the model's main runs, so any that stays shuts the face, and limits the growth by assumption. A lack of deposition by the precursor alone, or a window's upper end, is therefore no sign that it's stable. Only bare C atoms and chains become graphite, so any other fragments can jam the face, and delay that by over 100 K. RhCl3 (which is assumed to be as volatile as RhI3) leaves as fast as its vapour pressure in the model allows at 475 to 575 °C in rev-vdW-DF2; 550 to 650 °C in r²SCAN+rVV10; 525 to 650 °C in optB88-vdW. That rate is an upper bound, and the pressure can be several powers of ten off, so any etching, onset or end of growth there is unsure.", "rev-vdW-DF2": 448.0, "r²SCAN+rVV10": 498.0, "optB88-vdW": 473.0, "RPBE": 423.0}], "agreement": {"margin": 25.0, "all methods but RPBE": {"on_each_member's_sign": {"agree": 3, "disagree": 0}, "on_each_pair's_order": {"agree": 1, "disagree": 0, "too_close_to_tell": 2}}, "all methods": {"on_each_member's_sign": {"agree": 3, "disagree": 0}, "on_each_pair's_order": {"agree": 0, "disagree": 0, "too_close_to_tell": 3}}, "r²SCAN+rVV10 against rev-vdW-DF2": {"on_each_member's_sign": {"agree": 3, "disagree": 0}, "on_each_pair's_order": {"agree": 1, "disagree": 0, "too_close_to_tell": 2}, "mean_difference": 58.3, "mean_absolute_difference_as_percent_of_the_mean_size": 12.1, "mean_absolute_difference_in_changes_between_members_as_percent_of_their_mean_size": 33.3}, "optB88-vdW against rev-vdW-DF2": {"on_each_member's_sign": {"agree": 3, "disagree": 0}, "on_each_pair's_order": {"agree": 2, "disagree": 0, "too_close_to_tell": 1}, "mean_difference": 8.33, "mean_absolute_difference_as_percent_of_the_mean_size": 1.7, "mean_absolute_difference_in_changes_between_members_as_percent_of_their_mean_size": 33.3}, "RPBE against rev-vdW-DF2": {"on_each_member's_sign": {"agree": 3, "disagree": 0}, "on_each_pair's_order": {"agree": 0, "disagree": 0, "too_close_to_tell": 3}, "mean_difference": -50.0, "mean_absolute_difference_as_percent_of_the_mean_size": 10.4, "mean_absolute_difference_in_changes_between_members_as_percent_of_their_mean_size": 100.0}}}, {"quantity": "the lowest temperature at which the precursor by itself goes on depositing if its carbon can also become graphite with no barrier, in K", "methods_and_checks": ["Our own mean-field simulations of thermal ALD on one face of the film, every 25 °C from 50 to 650 °C, with rate constants from plane-wave DFT: rev-vdW-DF2's structures and vibrations, and each functional's single points. Doses are 10 Pa of the precursor for 2 s and 100 Pa of each co-reactant for 10 s. optB88-vdW is close kin to rev-vdW-DF2, and RPBE has no dispersion, which can give a molecule a false barrier to landing. The model has only the film's own surface and buries free carbon only where a quantity says so, so it can miss the decomposition that ends a real window. It assumes that by-products never return, so that an uphill cycle can run, that a dose of Si or B limits itself, and that just one layer of a compound film can react in a cycle, and mixes freely. It also assumes that H and a co-reactant's own species don't crowd the precursor's, though in DFT's layers they do. Many windows rest on that, so a note gives rev-vdW-DF2's value with shared crowding where it differs. Each cycle has its own list of steps, whose choice can change a carbon-bearing precursor's growth hundreds of times, and decide whether there is any. A full layer can jam, since a step's products need their whole size in it, which can give a false lack of growth. Growth counts as the film's where it's near its composition, the precursor doesn't go on depositing with its residues, and no one foreign solid stays favoured, with over one atom a nm² of its foreign elements on the face, through all the doses (in unlimited growth, the precursor's) of the last cycle, or of most of the last ones where they swing. One usually is after some dose, so a real film may be impure. Growth doesn't count as self-limited where a longer dose of the precursor, or of a co-reactant with Al or Zn, was found to raise the deposit steeply, to several layers. All four functionals put every checked deposition from a halide, a carbonyl or RuO4 too far uphill, by about half of its enthalpy's mean size, so a lack of growth, or etching, may be false even where they agree. This model missed our pass mark against published processes (70% of each outcome right, and temperatures within 50 K, better than guessing their median and 75% in order). So did an earlier version, whose cases guided its changes. It ran at its own doses, on flat faces, and is fitted to no case, but wasn't built blind to any. Growth counted, self-limited or not, at any temperature that the paper tried, unless one foreign solid stayed favoured. The figures are rev-vdW-DF2's. Its new cases are too few for a pass. Of 6 processes that grew the metal, it grew it in 3, but all of those are just old cases with one more dose. In 6 that grew an oxide or a nitride, it grew no metal, but nothing else either. For 7 precursors, its temperatures of decomposition were a mean 219 K from the published ones (42% of the absolute temperature; +162 K with its sign), or 120 K (23%; +40 K) if their carbon can become graphite, against 85 K for guessing their median. Many of the published ones are only upper bounds, and one is disputed. On the old cases, which are no test of the changes, it grew the metal in 19 of the 24 that did (RPBE in 4, and rev-vdW-DF2 in 2 if every adsorbate crowds every other), and wrongly in 3 of the 11 that didn't. It was off by 78 K (16%; +58 K) in 18 lowest reported temperatures of growth, against 47 K for guessing, and by 267 K (50%; +255 K) in 8 of decomposition, or 126 K (24%; +37 K) with graphite, against 86 K. Temperatures outside 50 to 650 °C count as those ends, and without graphite 9 of the 15 precursors didn't decompose below 650 °C. Most of the processes that grew the metal burn the ligands of Ru, Rh or Ir, and none confirms the model's growth from a chloride, or of a silicide or an aluminide. The model also missed our pass mark on published processes for Co, Cu, Ni, Pt, W and four nitrides, with no silicide or aluminide among them. They were listed beforehand, but the model was then changed after runs on closely related cycles, and a few weren't calculated. In rev-vdW-DF2 it grew the metal in 13 of 15 that did (7 if every adsorbate crowds every other, and 4 in RPBE), though two of those were only a Cu precursor's own decomposition. The count stayed at 13 until more of nitrogen's steps were added, which made it 14, but that came after these results had been seen, so the gain is no test. It grew the metal in just 2 of 12 more that had been set aside as poorer tests. It grew a conducting nitride in 2 of 10 that did, and only from 450 °C. Of 28 that gave an oxide, another nitride or nothing, it wrongly grew the conductor in 11 (4 with that crowding), and nothing in 14. With O₂ or O₃ as the only co-reactant, all 12 processes of Co, Cu, Ni and W really gave oxides, but it gave the metal in 7. It was off by a mean 122 K (23% of the absolute temperature; +89 K with its sign) in 11 lowest reported temperatures of growth, most of all on the nitrides, against 79 K for guessing their median. In 11 temperatures of decomposition, many only bounds and none on Cu or Ni, it was off by 264 K (51%; +264 K), or 135 K (26%; +84 K) with graphite, against 66 K. Those figures count as 650 °C the 2 that didn't grow below that, and the 7 that didn't decompose (1 with graphite)."], "members": [{"member": "Rh(100)", "note": "The precursor's carbon has no sink in the model's main runs, so any that stays shuts the face, and limits the growth by assumption. A lack of deposition by the precursor alone, or a window's upper end, is therefore no sign that it's stable. Only bare C atoms and chains become graphite, so any other fragments can jam the face, and delay that by over 100 K. RhCl3 (which is assumed to be as volatile as RhI3) leaves as fast as its vapour pressure in the model allows at 475 to 575 °C in rev-vdW-DF2; 550 to 650 °C in r²SCAN+rVV10; 525 to 650 °C in optB88-vdW. That rate is an upper bound, and the pressure can be several powers of ten off, so any etching, onset or end of growth there is unsure. Near or below the simulated amounts of O*, DFT's layers rebuild the face or react, so their saturation is unsure, and a real face may go on reacting.", "rev-vdW-DF2": 473.0, "r²SCAN+rVV10": 548.0, "optB88-vdW": 473.0, "RPBE": 448.0}, {"member": "Rh(111)", "note": "The precursor's carbon has no sink in the model's main runs, so any that stays shuts the face, and limits the growth by assumption. A lack of deposition by the precursor alone, or a window's upper end, is therefore no sign that it's stable. Only bare C atoms and chains become graphite, so any other fragments can jam the face, and delay that by over 100 K. RhCl3 (which is assumed to be as volatile as RhI3) leaves as fast as its vapour pressure in the model allows at 475 to 650 °C in rev-vdW-DF2; 550 to 650 °C in r²SCAN+rVV10; 525 to 650 °C in optB88-vdW. That rate is an upper bound, and the pressure can be several powers of ten off, so any etching, onset or end of growth there is unsure.", "rev-vdW-DF2": 523.0, "r²SCAN+rVV10": 573.0, "optB88-vdW": 523.0, "RPBE": 423.0}, {"member": "Rh(211)", "note": "In the model all sites are alike, and each fragment and top has the best place that was found, so on this face every site can act as the step's edge, and the terraces have no paths of their own. The precursor's carbon has no sink in the model's main runs, so any that stays shuts the face, and limits the growth by assumption. A lack of deposition by the precursor alone, or a window's upper end, is therefore no sign that it's stable. Only bare C atoms and chains become graphite, so any other fragments can jam the face, and delay that by over 100 K. RhCl3 (which is assumed to be as volatile as RhI3) leaves as fast as its vapour pressure in the model allows at 475 to 575 °C in rev-vdW-DF2; 550 to 650 °C in r²SCAN+rVV10; 525 to 650 °C in optB88-vdW. That rate is an upper bound, and the pressure can be several powers of ten off, so any etching, onset or end of growth there is unsure.", "rev-vdW-DF2": 448.0, "r²SCAN+rVV10": 498.0, "optB88-vdW": 473.0, "RPBE": 423.0}], "agreement": {"margin": 25.0, "all methods but RPBE": {"on_each_member's_sign": {"agree": 3, "disagree": 0}, "on_each_pair's_order": {"agree": 1, "disagree": 0, "too_close_to_tell": 2}}, "all methods": {"on_each_member's_sign": {"agree": 3, "disagree": 0}, "on_each_pair's_order": {"agree": 0, "disagree": 0, "too_close_to_tell": 3}}, "r²SCAN+rVV10 against rev-vdW-DF2": {"on_each_member's_sign": {"agree": 3, "disagree": 0}, "on_each_pair's_order": {"agree": 1, "disagree": 0, "too_close_to_tell": 2}, "mean_difference": 58.3, "mean_absolute_difference_as_percent_of_the_mean_size": 12.1, "mean_absolute_difference_in_changes_between_members_as_percent_of_their_mean_size": 33.3}, "optB88-vdW against rev-vdW-DF2": {"on_each_member's_sign": {"agree": 3, "disagree": 0}, "on_each_pair's_order": {"agree": 2, "disagree": 0, "too_close_to_tell": 1}, "mean_difference": 8.33, "mean_absolute_difference_as_percent_of_the_mean_size": 1.7, "mean_absolute_difference_in_changes_between_members_as_percent_of_their_mean_size": 33.3}, "RPBE against rev-vdW-DF2": {"on_each_member's_sign": {"agree": 3, "disagree": 0}, "on_each_pair's_order": {"agree": 0, "disagree": 0, "too_close_to_tell": 3}, "mean_difference": -50.0, "mean_absolute_difference_as_percent_of_the_mean_size": 10.4, "mean_absolute_difference_in_changes_between_members_as_percent_of_their_mean_size": 100.0}}}, {"quantity": "the width of the film's window of self-limited growth up to 400 °C, in K (25 for each temperature in it)", "methods_and_checks": ["Our own mean-field simulations of thermal ALD on one face of the film, every 25 °C from 50 to 650 °C, with rate constants from plane-wave DFT: rev-vdW-DF2's structures and vibrations, and each functional's single points. Doses are 10 Pa of the precursor for 2 s and 100 Pa of each co-reactant for 10 s. optB88-vdW is close kin to rev-vdW-DF2, and RPBE has no dispersion, which can give a molecule a false barrier to landing. The model has only the film's own surface and buries free carbon only where a quantity says so, so it can miss the decomposition that ends a real window. It assumes that by-products never return, so that an uphill cycle can run, that a dose of Si or B limits itself, and that just one layer of a compound film can react in a cycle, and mixes freely. It also assumes that H and a co-reactant's own species don't crowd the precursor's, though in DFT's layers they do. Many windows rest on that, so a note gives rev-vdW-DF2's value with shared crowding where it differs. Each cycle has its own list of steps, whose choice can change a carbon-bearing precursor's growth hundreds of times, and decide whether there is any. A full layer can jam, since a step's products need their whole size in it, which can give a false lack of growth. Growth counts as the film's where it's near its composition, the precursor doesn't go on depositing with its residues, and no one foreign solid stays favoured, with over one atom a nm² of its foreign elements on the face, through all the doses (in unlimited growth, the precursor's) of the last cycle, or of most of the last ones where they swing. One usually is after some dose, so a real film may be impure. Growth doesn't count as self-limited where a longer dose of the precursor, or of a co-reactant with Al or Zn, was found to raise the deposit steeply, to several layers. All four functionals put every checked deposition from a halide, a carbonyl or RuO4 too far uphill, by about half of its enthalpy's mean size, so a lack of growth, or etching, may be false even where they agree. This model missed our pass mark against published processes (70% of each outcome right, and temperatures within 50 K, better than guessing their median and 75% in order). So did an earlier version, whose cases guided its changes. It ran at its own doses, on flat faces, and is fitted to no case, but wasn't built blind to any. Growth counted, self-limited or not, at any temperature that the paper tried, unless one foreign solid stayed favoured. The figures are rev-vdW-DF2's. Its new cases are too few for a pass. Of 6 processes that grew the metal, it grew it in 3, but all of those are just old cases with one more dose. In 6 that grew an oxide or a nitride, it grew no metal, but nothing else either. For 7 precursors, its temperatures of decomposition were a mean 219 K from the published ones (42% of the absolute temperature; +162 K with its sign), or 120 K (23%; +40 K) if their carbon can become graphite, against 85 K for guessing their median. Many of the published ones are only upper bounds, and one is disputed. On the old cases, which are no test of the changes, it grew the metal in 19 of the 24 that did (RPBE in 4, and rev-vdW-DF2 in 2 if every adsorbate crowds every other), and wrongly in 3 of the 11 that didn't. It was off by 78 K (16%; +58 K) in 18 lowest reported temperatures of growth, against 47 K for guessing, and by 267 K (50%; +255 K) in 8 of decomposition, or 126 K (24%; +37 K) with graphite, against 86 K. Temperatures outside 50 to 650 °C count as those ends, and without graphite 9 of the 15 precursors didn't decompose below 650 °C. Most of the processes that grew the metal burn the ligands of Ru, Rh or Ir, and none confirms the model's growth from a chloride, or of a silicide or an aluminide. The model also missed our pass mark on published processes for Co, Cu, Ni, Pt, W and four nitrides, with no silicide or aluminide among them. They were listed beforehand, but the model was then changed after runs on closely related cycles, and a few weren't calculated. In rev-vdW-DF2 it grew the metal in 13 of 15 that did (7 if every adsorbate crowds every other, and 4 in RPBE), though two of those were only a Cu precursor's own decomposition. The count stayed at 13 until more of nitrogen's steps were added, which made it 14, but that came after these results had been seen, so the gain is no test. It grew the metal in just 2 of 12 more that had been set aside as poorer tests. It grew a conducting nitride in 2 of 10 that did, and only from 450 °C. Of 28 that gave an oxide, another nitride or nothing, it wrongly grew the conductor in 11 (4 with that crowding), and nothing in 14. With O₂ or O₃ as the only co-reactant, all 12 processes of Co, Cu, Ni and W really gave oxides, but it gave the metal in 7. It was off by a mean 122 K (23% of the absolute temperature; +89 K with its sign) in 11 lowest reported temperatures of growth, most of all on the nitrides, against 79 K for guessing their median. In 11 temperatures of decomposition, many only bounds and none on Cu or Ni, it was off by 264 K (51%; +264 K), or 135 K (26%; +84 K) with graphite, against 66 K. Those figures count as 650 °C the 2 that didn't grow below that, and the 7 that didn't decompose (1 with graphite)."], "members": [{"member": "Rh(100)", "note": "The model keeps such atoms on top, for another dose to remove, so a real film may be less pure, or that solid. The precursor's carbon has no sink in the model's main runs, so any that stays shuts the face, and limits the growth by assumption. A lack of deposition by the precursor alone, or a window's upper end, is therefore no sign that it's stable. Only bare C atoms and chains become graphite, so any other fragments can jam the face, and delay that by over 100 K. RhCl3 (which is assumed to be as volatile as RhI3) or RhO2 leaves as fast as its vapour pressure in the model allows at 475 to 575 °C in rev-vdW-DF2; 550 to 650 °C in r²SCAN+rVV10; 525 to 650 °C in optB88-vdW; 350 to 450 °C in RPBE. That rate is an upper bound, and the pressure can be several powers of ten off, so any etching, onset or end of growth there is unsure. Near or below the simulated amounts of O*, DFT's layers rebuild the face or react, so their saturation is unsure, and a real face may go on reacting."}, {"member": "Rh(111)", "note": "With shared crowding, 100 K. The model keeps such atoms on top, for another dose to remove, so a real film may be less pure, or that solid. The precursor's carbon has no sink in the model's main runs, so any that stays shuts the face, and limits the growth by assumption. A lack of deposition by the precursor alone, or a window's upper end, is therefore no sign that it's stable. Only bare C atoms and chains become graphite, so any other fragments can jam the face, and delay that by over 100 K. RhCl3 (which is assumed to be as volatile as RhI3) leaves as fast as its vapour pressure in the model allows at 475 to 650 °C in rev-vdW-DF2; 550 to 650 °C in r²SCAN+rVV10; 525 to 650 °C in optB88-vdW. That rate is an upper bound, and the pressure can be several powers of ten off, so any etching, onset or end of growth there is unsure. At 75 to 100 °C in rev-vdW-DF2 the cycles don't settle, but swing, and their mean is given. Such swings need the model's uniform layer, and may not be real. At 75 °C in optB88-vdW the face grows under a layer of RhCl3*, whose volatility is assumed and whose size is rough, so that growth may be false.", "optB88-vdW": 225.0}, {"member": "Rh(211)", "note": "With shared crowding, 75 K. The model keeps such atoms on top, for another dose to remove, so a real film may be less pure, or that solid. In the model all sites are alike, and each fragment and top has the best place that was found, so on this face every site can act as the step's edge, and the terraces have no paths of their own. The precursor's carbon has no sink in the model's main runs, so any that stays shuts the face, and limits the growth by assumption. A lack of deposition by the precursor alone, or a window's upper end, is therefore no sign that it's stable. Only bare C atoms and chains become graphite, so any other fragments can jam the face, and delay that by over 100 K. RhCl3 (which is assumed to be as volatile as RhI3) or RhO2 leaves as fast as its vapour pressure in the model allows at 475 to 575 °C in rev-vdW-DF2; 550 to 650 °C in r²SCAN+rVV10; 525 to 650 °C in optB88-vdW; 75 to 100 and 375 to 650 °C in RPBE. That rate is an upper bound, and the pressure can be several powers of ten off, so any etching, onset or end of growth there is unsure."}]}]}